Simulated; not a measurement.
{"formula": "GeOsS", "space_group": "Pmn2_1", "property": "orbital make-up of the electronic states", "method": {"name": "r²SCAN, with Löwdin's projections of the states", "program": "our DFT code", "known_error": "In our tests on 61 crystals, our DFT code and VASP agreed within 0.05 eV on a centre and 1 point on a share nine times in ten, but another choice of orbitals often changes a share by 10 to 60% of itself, and typically moves a centre by 0.1 eV, or by 0.3 for an early metal's d and 0.7 for a metal's p."}, "notes": ["Our DFT code projects the states on free atoms' orbitals, made orthogonal by Löwdin's method, and our own script averages over energy, so counts and shares are approximate.", "A shell's centre is the mean energy of the middle 80% of its filled states, over all its element's atoms, and its marks are the means around their 10% and 90% points. Its count includes its share of the bonds, so a formally empty shell has one too.", "Energies are from the valence-band top, and states are counted down to −12 eV, or −17 for Ge 4s, Ge 4p and S 3p. A shell may have gaps between its marks, so its centre is a mean and needn't be a level. Weight in a distant band can pull a mark far out, and the centre too.", "The shares of the highest filled and the lowest empty state are means over any states that are degenerate with them. Those within 0.3 eV can differ, since a flatter band nearby can outweigh that state.", "The rest of the states lies in shells that aren't named, such as most elements' outer s, or in no orbital, as between the atoms. Most metals' empty p shells aren't projected on, so their neighbours' counts and shares take in part of that weight.", "These states are calculated without spin–orbit coupling, which would split Os 5d.", "The remaining notes are on the crystal's structure and ground state.", "With spin–orbit coupling a gap in r²SCAN is usually too narrow, so it needn't be nearer the real one than the gap without."], "values": {"filled_shells": {"Ge 4s": {"electrons_per_atom": 1.5, "centre_eV": -8.35, "lower_mark_eV": -10.8, "upper_mark_eV": -3.4}, "Ge 4p": {"electrons_per_atom": 2.5, "centre_eV": -3.62, "lower_mark_eV": null, "upper_mark_eV": -0.9}, "Os 5d": {"electrons_per_atom": 7.0, "centre_eV": -2.56, "lower_mark_eV": -6.1, "upper_mark_eV": -0.6}, "S 3p": {"electrons_per_atom": 4.3, "centre_eV": -4.81, "lower_mark_eV": -7.6, "upper_mark_eV": -1.5}}, "shares_within_0.3_eV_of_the_valence_band_top_percent": {"Os 5d": 73, "Ge 4p": 12, "S 3p": 11, "Ge 4s": 1, "the rest": 3}, "shares_within_0.3_eV_of_the_conduction_band_bottom_percent": {"Os 5d": 55, "Ge 4p": 21, "S 3p": 15, "Ge 4s": 5, "the rest": 5}, "shares_of_the_highest_filled_state_percent": {"Os 5d": 63, "Ge 4p": 17, "S 3p": 17, "the rest": 3}, "shares_of_the_lowest_empty_state_percent": {"Os 5d": 57, "Ge 4p": 25, "S 3p": 15, "Ge 4s": 2, "the rest": 2}}, "structure": {"cell": {"a": 8.973, "b": 6.089, "c": 5.29}, "sites": [["Ge", "2a", 0, 0.1095, 0], ["Ge", "4b", 0.1591, 0.606, 0.1649], ["Os", "2a", 0, 0.7555, 0.8091], ["Os", "4b", 0.1681, 0.2421, 0.3442], ["S", "2a", 0, 0.37, 0.6542], ["S", "4b", 0.173, 0.873, 0.5101]], "relaxed_in": "r²SCAN", "starting_structure": "a guess, made by putting other elements into another crystal's structure, and relaxing or resizing it with learned potentials"}, "ground_state": {"method": "r²SCAN", "program": "our DFT code", "energy_above_hull_meV_per_atom": 0, "magnetic_order": "none"}, "notes_on_the_results": {"notes": ["Part of Ge 4p lies far down, among the s bands, which pull its lower mark down to −9.5 eV, so that isn't given as a value.", "The remaining notes are on the crystal's structure and ground state.", "At its size, the gap in r²SCAN is typically 20 to 40% too narrow, by our tests, and can be under half the real one."]}, "run_times": {"this_property": ["Our DFT code, r²SCAN single point with density of states (18 atoms, 120 k-points, 693-point k-mesh for the density of states): 1.7 min on 16 vCPUs (Intel Xeon)."]}}